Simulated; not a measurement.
{"formula": "RbLi4NbO5", "space_group": "P-1", "property": "effective masses", "method": {"name": "r²SCAN without spin–orbit coupling or phonons, as the bare bands' conductivity masses, averaged over each edge's carriers at 300 K", "program": "The DFT code and BoltzTraP2 26.3.1"}, "notes": ["A carrier's mass is the harmonic mean over directions.", "The distance to the next band is the least at one k-point, among the states within 0.1 eV of the edge.", "Values are capped at 50 mₑ. A heavier mass is only rough, and the interpolation's noise can make it far too light.", "Coordinates of k are in the reciprocal axes of the conventional cell.", "The remaining notes are on the crystal's structure and ground state.", "In a wide-gap oxide of Ti, V, Nb, Ta, Mo or W, the gap in r²SCAN is typically 0 to 15% below the measured edge of absorption, by our tests."], "caution": "Some of these results are doubtful; see the notes after them.", "structure": {"cell": {"a": 5.822, "b": 5.905, "c": 8.354, "alpha": 80.35, "beta": 79.28, "gamma": 60.44}, "sites": [["Rb", "2i", 0.1473, 0.25, 0.4033], ["Li", "2i", 0.2053, 0.3879, 0.92], ["Li", "2i", 0.3042, 0.6041, 0.0964], ["Li", "2i", 0.3434, 0.9929, 0.1187], ["Li", "2i", 0.4542, 0.6579, 0.38], ["Nb", "2i", 0.2017, 0.9445, 0.8009], ["O", "2i", 0.0174, 0.7638, 0.9615], ["O", "2i", 0.1432, 0.8227, 0.2727], ["O", "2i", 0.3332, 0.1916, 0.732], ["O", "2i", 0.3564, 0.7247, 0.6316], ["O", "2i", 0.5002, 0.2417, 0.0537]], "relaxed_in": "r²SCAN", "starting_structure": "a guess, made by putting other elements into another crystal's structure, and relaxing or resizing it with learned potentials"}, "values": {"electron_mass_mₑ": 5.0, "electron_masses_by_direction_mₑ": {"at 20° from a": 2.4, "at 31° from [01−1]": 7.8, "at 10° from [1−1−1]": 19}, "electron_density_of_states_mass_mₑ": 6.1, "effective_density_of_conduction_states_at_300_K_per_cm3": 3.8e+20, "conduction_bottom_at": "zone-boundary point k = (0, 0.5, 0)", "distance_to_the_next_conduction_band_eV": 0.02, "hole_mass_mₑ": 3.7, "hole_masses_by_direction_mₑ": {"along a": 1.3, "at 10° from the normal to the ac plane": 22, "at 14° from c": "over 50"}, "hole_density_of_states_mass_mₑ": 8.4, "effective_density_of_valence_states_at_300_K_per_cm3": 6.1e+20, "valence_top_at": "near k = (0.01, 0.15, 0.39)", "distance_to_the_next_valence_band_eV": 0.02}, "ground_state": {"method": "r²SCAN", "program": "dft", "energy_above_hull_meV_per_atom": 0, "magnetic_order": "none"}, "notes_on_the_results": {"notes": ["Holes, whose edge lies at a point near k = (0.01, 0.15, 0.39): 1.33 mₑ along a, 21.6 at 10° from the normal to the ac plane and 78 at 14° from c, with a harmonic mean of 3.71. Their density-of-states mass, with all bands and valleys, is 8.36 mₑ. At the edge's own wavevector, the next band lies 0.10 eV lower. Among the states within 0.1 eV of the edge, that vertical distance falls to about 0.02 eV."], "on_the_method": {"known_error": "We have no test on bands as narrow as its electrons' and holes', whose masses depend strongly on the functional, and whose real carriers often hop as small polarons."}}, "run_times": {"this_property": ["r²SCAN single point with band energies, 5 runs (22 atoms, 48 k-points): from 7 s (bands at 299 k-points) to 16 s (bands at 114 k-points) on 16 vCPUs, summing to 55 s.", "r²SCAN single point with band energies (22 atoms, 48 k-points, bands at 1 k-point): 11 s on 4 vCPUs (AMD EPYC).", "BoltzTraP2, band interpolation and Boltzmann transport (22 atoms, 10 bands, 633 irreducible k-points): 14 s on 4 vCPUs (AMD EPYC).", "Together these used 16 vCPU-minutes."]}}